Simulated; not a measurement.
{"material": "I4/mmm Bi₂O₂Se(101) on Pnma SnS(100)", "family": "junctions of semiconductors and insulators", "design": {"substrate": "SnS", "film": "Bi2O2Se", "fit": 1}, "method": "One abrupt interface between two stoichiometric slabs in vacuum, at 0 K, with the film strained to the substrate. Indices are on the axes of each space group's standard setting. Each crystal was relaxed beforehand in r²SCAN+rVV10 in VASP. The learned potential PET-MAD ranked its faces and endings, and with D3 chose the arrangement, and but for magnetic metals and some other magnets set the film's thinning and inner displacements and each slab's far face, which DFT holds as they are. r²SCAN+rVV10 in our DFT code (PAW, 480 eV, dipole correction) relaxed up to 6 Å on each side of the interface, and the same atoms of each slab alone, for up to three pairs of endings. The values are those of the pair with the highest work of separation less the cost of its two cuts, which is the potential's less what the bare slabs gain in DFT. Band edges are those of the unstrained bulk crystals in HSE06, plus any spin–orbit shift, lined up by the atoms' potentials in each slab's middle, and followed to the interface along any field there. The spin–orbit shifts of Bi₂O₂Se are HSE06's own, on that build. They're how far the whole zone's edges move, against the mean potential, when the coupling is turned on. The spin–orbit shifts of SnS are from r²SCAN in VASP.", "check_against_measurements": {"summary": "The valence offsets were compared with published measurements on 103 pairs, whatever face was measured, and the conduction offsets on 40, many of them derived from measured gaps. They were 0.91 and 0.93 eV off (root mean square). Half of the valence offsets were within 0.38 eV, but 19 missed by over 1 eV, and the worst by 3.9 eV. Sorted afterwards, those with a face that is said to be made neutral by a partly filled plane, or with a warning of a field, did no better than predicting no change, and those with a gap of over 6 eV were about 1.2 eV off. The work and the dipole are unchecked. About a fifth of the library was added after this comparison: most of its magnets, ordered alloys and semimetals, every crystal of over 24 atoms, and those with Pr, Nd or a noble gas.", "properties": {"valence offset": {"bar": "missed, with a mean error in a change of 0.92 eV, against a bar of 0.35 and 1.76 for predicting no change", "least_change_taken_as_resolved": "0.95 eV"}, "conduction offset": {"bar": "missed, with a mean error in a change of 0.70 eV, against a bar of 0.35 and 1.42 for predicting no change", "least_change_taken_as_resolved": "0.95 eV"}}}, "known_limit": "Our DFT code often warns that a k-mesh, which is shifted off Γ, lacks the crystal's symmetry. For 107 bulk crystals with that warning, the HSE06 gaps were within 0.1 eV of VASP's. Its effect on the slabs is untested.", "warnings": ["Nothing tests how far the two crystals would react in time, or whether this interface could be grown. Other faces, endings or oxygen contents can give very different values."], "caution": "Some of these results are doubtful; see the notes after them.", "substrate": {"formula": "SnS", "space_group": "Pnma", "lattice_lengths_A": [11.164, 3.962, 4.426], "face": "(100)", "cells_in_the_ending": 1, "outer_planes_before_relaxing": "Sn, S at 0.3 Å, S at 2.6 Å, Sn at 2.9 Å", "on_the_relaxed_bare_face": "each element's outermost atom lies at a depth of 0.0 Å for Sn and 0.4 Å for S", "hse06_gap_eV": 1.13, "r2scan_rvv10_gap_without_spin_orbit_coupling_eV": 1.05, "spin_orbit_coupling_included": true, "bare_ionisation_energy_eV": 4.7, "bare_electron_affinity_eV": 3.57}, "film": {"formula": "Bi2O2Se", "space_group": "I4/mmm", "lattice_lengths_A": [3.884, 3.884, 12.224], "face": "(101)", "cells_in_the_ending": 1, "outer_planes_before_relaxing": "Bi, O at 0.4 Å, Se at 1.3 Å, O at 2.2 Å", "on_the_relaxed_bare_face": "each element's outermost atom lies at a depth of 0.0 Å for Bi, 0.2 Å for O and 1.1 Å for Se", "note": "The lattice lengths are the unstrained crystal's, and the bare levels the strained film's.", "hse06_gap_eV": 0.86, "r2scan_rvv10_gap_without_spin_orbit_coupling_eV": 0.85, "spin_orbit_coupling_included": true, "bare_ionisation_energy_eV": 4.88, "bare_electron_affinity_eV": 4.02}, "fit": "2 cells of Bi₂O₂Se(101) on 3 of SnS(100), with [010] along [010], in 52.6 Å² and 108 atoms; the film is strained by +3.5% and +2.0% in the plane and −2.0% along its normal", "values": {"valence_offset_eV": null, "conduction_offset_eV": null, "work_of_separation_J_per_m2": 0.48, "shortest_distance_across_A": 2.21, "interface_dipole_eV": null, "alignment": null}, "standard_errors": {"valence_offset_eV": null, "conduction_offset_eV": null, "interface_dipole_eV": null}, "definitions": {"valence_offset_eV": "The film's valence edge less the substrate's.", "conduction_offset_eV": "The film's conduction edge less the substrate's.", "work_of_separation_J_per_m2": "The energy to part the interface into two relaxed slabs, with the film still strained.", "shortest_distance_across_A": "The shortest distance between an atom of the substrate and one of the film.", "interface_dipole_eV": "How far joining raises the film's levels against the substrate's, from where a common vacuum level puts them.", "standard_errors": "Rough allowances for tied endings, a field in a slab, charge in r²SCAN's bands or a semimetal's gap on the k-mesh. They aren't statistical, and leave out the method's own error."}, "search": ["the learned potential PET-MAD, with D3's dispersion, relaxed 32 placings, and has a work of separation of 0.48 J/m² for this one", "SnS ends, before relaxing and in one cell of its face, in Sn, S at 0.3 Å, S at 2.6 Å, Sn at 2.9 Å", "Bi₂O₂Se ends, before relaxing and in one cell of its face, in Bi, O at 0.4 Å, Se at 1.3 Å, O at 2.2 Å"], "other_endings": [], "bonding": "shortest distance across 2.21 Å (O–Sn, the film's atom first); contacts within 1.17 times their covalent radii and 0.7 Å of both atoms' shortest: O–Sn 1.9 per nm² at 2.21 Å, Bi–Sn 3.8 per nm² at 3.19–3.34 Å", "structure": {"cell_A": [[3.962, 0.0, 0.0], [0.0, 13.278, 0.0], [0.0, 0.0, 56.0]], "symbols": "Sn S S Sn Sn S S Sn Sn S S Sn Sn S S Sn Sn S S Sn Sn S S Sn Sn S S Sn Sn S S Sn Sn S S Sn Sn S S Sn Sn S S Sn Sn S S Sn Bi O Se O Bi Bi O Se O Bi Bi O Se O Bi Bi O Se O Bi Bi O Se O Bi Bi O Se O Bi Bi O Se O Bi Bi O Se O Bi Bi O Se O Bi Bi O Se O Bi Bi O Se O Bi Bi O Se O Bi", "substrate_atoms": 48, "positions_from_the_learned_potential_A": [[2.97, 3.97, 6.71], [0.99, 2.23, 7.08], [2.96, 4.43, 9.28], [0.98, 1.74, 9.62], [2.97, 2.77, 12.32], [0.99, 0.07, 12.67], [2.97, 2.28, 14.91], [0.99, 0.56, 15.26], [2.97, 3.87, 17.9], [0.99, 2.14, 18.25], [2.97, 4.36, 20.49], [0.99, 1.66, 20.84], [2.97, 2.96, 23.54], [0.99, 13.27, 23.67], [2.95, 2.17, 26.04], [0.93, 0.41, 26.2], [2.97, 8.39, 6.71], [0.99, 6.66, 7.08], [2.96, 8.86, 9.28], [0.98, 6.16, 9.62], [2.97, 7.2, 12.32], [0.99, 4.5, 12.67], [2.97, 6.71, 14.91], [0.99, 4.98, 15.26], [2.97, 8.3, 17.9], [0.99, 6.57, 18.25], [2.97, 8.78, 20.49], [0.99, 6.08, 20.84], [3.0, 6.95, 23.69], [0.99, 4.59, 23.96], [3.0, 6.84, 26.33], [1.03, 5.45, 27.47], [2.97, 12.82, 6.71], [0.99, 11.09, 7.08], [2.96, 0.01, 9.28], [0.98, 10.59, 9.62], [2.97, 11.62, 12.32], [0.99, 8.92, 12.67], [2.97, 11.13, 14.91], [0.99, 9.41, 15.26], [2.97, 12.72, 17.9], [0.99, 11.0, 18.25], [2.97, 13.21, 20.49], [0.99, 10.51, 20.84], [2.98, 11.54, 23.4], [1.01, 8.81, 23.81], [2.99, 11.19, 26.0], [1.03, 9.47, 26.25], [0.96, 12.02, 49.29], [3.15, 13.27, 49.1], [1.3, 3.42, 48.19], [1.16, 12.9, 47.31], [3.1, 0.79, 47.08], [1.13, 11.07, 45.81], [3.15, 12.36, 45.5], [1.15, 2.15, 44.59], [1.16, 11.83, 43.67], [3.14, 13.04, 43.27], [3.15, 3.37, 42.28], [3.14, 11.19, 41.89], [1.15, 0.93, 40.96], [1.16, 10.62, 40.04], [3.14, 11.82, 39.64], [3.15, 2.15, 38.65], [1.16, 3.34, 38.26], [1.15, 12.99, 37.33], [3.14, 2.76, 36.42], [3.14, 10.6, 36.02], [3.15, 0.93, 35.03], [1.16, 2.12, 34.63], [1.09, 11.68, 33.68], [3.13, 1.58, 32.78], [1.25, 2.88, 32.49], [3.18, 13.19, 31.23], [1.17, 1.02, 31.01], [1.07, 10.36, 30.03], [3.15, 0.75, 29.24], [1.33, 1.94, 28.97], [2.94, 5.38, 49.29], [1.17, 6.63, 49.1], [3.28, 10.06, 48.19], [3.14, 6.26, 47.31], [1.12, 7.42, 47.08], [3.12, 4.43, 45.81], [1.17, 5.72, 45.5], [3.13, 8.79, 44.59], [3.14, 5.2, 43.67], [1.16, 6.4, 43.27], [1.16, 10.01, 42.28], [1.16, 4.55, 41.89], [3.13, 7.57, 40.96], [3.14, 3.98, 40.04], [1.16, 5.18, 39.64], [1.16, 8.79, 38.65], [3.14, 9.98, 38.26], [3.13, 6.35, 37.33], [1.16, 9.4, 36.42], [1.16, 3.97, 36.02], [1.16, 7.57, 35.03], [3.14, 8.76, 34.63], [3.07, 5.09, 33.68], [1.13, 8.15, 32.79], [3.24, 9.46, 32.47], [1.17, 6.42, 31.24], [3.1, 7.58, 30.94], [3.0, 3.99, 30.08], [1.03, 6.97, 29.01], [3.23, 8.54, 28.95]], "relaxed_positions_A": [[2.97, 3.97, 6.71], [0.99, 2.23, 7.08], [2.96, 4.43, 9.28], [0.98, 1.74, 9.62], [2.97, 2.77, 12.32], [0.99, 0.07, 12.67], [2.97, 2.28, 14.91], [0.99, 0.56, 15.26], [2.97, 3.87, 17.9], [0.99, 2.14, 18.25], [2.97, 4.36, 20.49], [0.99, 1.66, 20.84], [2.97, 3.0, 23.56], [0.98, 13.31, 23.69], [2.95, 2.17, 26.07], [0.93, 0.4, 26.21], [2.97, 8.39, 6.71], [0.99, 6.66, 7.08], [2.96, 8.86, 9.28], [0.98, 6.16, 9.62], [2.97, 7.2, 12.32], [0.99, 4.5, 12.67], [2.97, 6.71, 14.91], [0.99, 4.98, 15.26], [2.97, 8.3, 17.9], [0.99, 6.57, 18.25], [2.97, 8.78, 20.49], [0.99, 6.08, 20.84], [3.0, 6.96, 23.65], [0.99, 4.63, 24.05], [2.99, 6.85, 26.32], [1.02, 5.47, 27.43], [2.97, 12.82, 6.71], [0.99, 11.09, 7.08], [2.96, 0.01, 9.28], [0.98, 10.59, 9.62], [2.97, 11.62, 12.32], [0.99, 8.92, 12.67], [2.97, 11.13, 14.91], [0.99, 9.41, 15.26], [2.97, 12.72, 17.9], [0.99, 11.0, 18.25], [2.97, 13.21, 20.49], [0.99, 10.51, 20.84], [2.97, 11.59, 23.34], [1.01, 8.81, 23.81], [2.99, 11.19, 25.96], [1.03, 9.48, 26.22], [0.96, 12.04, 49.3], [3.15, 13.29, 49.11], [1.3, 3.44, 48.2], [1.16, 12.92, 47.31], [3.1, 0.81, 47.08], [1.13, 11.09, 45.82], [3.15, 12.38, 45.51], [1.15, 2.17, 44.6], [1.16, 11.85, 43.68], [3.14, 13.06, 43.28], [3.15, 3.39, 42.29], [3.14, 11.21, 41.89], [1.15, 0.95, 40.97], [1.16, 10.64, 40.05], [3.14, 11.84, 39.65], [3.15, 2.17, 38.66], [1.16, 3.36, 38.26], [1.15, 13.01, 37.34], [3.14, 2.78, 36.42], [3.14, 10.62, 36.02], [3.15, 0.95, 35.03], [1.16, 2.14, 34.64], [1.09, 11.68, 33.71], [3.12, 1.59, 32.79], [1.26, 2.89, 32.49], [3.17, 13.23, 31.2], [1.16, 1.05, 30.99], [1.08, 10.38, 30.06], [3.13, 0.77, 29.22], [1.33, 1.98, 28.95], [2.94, 5.4, 49.3], [1.17, 6.65, 49.11], [3.28, 10.08, 48.2], [3.14, 6.28, 47.31], [1.12, 7.44, 47.08], [3.12, 4.45, 45.82], [1.17, 5.74, 45.51], [3.13, 8.81, 44.6], [3.14, 5.22, 43.68], [1.16, 6.42, 43.28], [1.16, 10.03, 42.29], [1.16, 4.57, 41.89], [3.13, 7.59, 40.97], [3.14, 4.0, 40.05], [1.16, 5.2, 39.65], [1.16, 8.81, 38.66], [3.14, 10.0, 38.26], [3.13, 6.37, 37.34], [1.16, 9.42, 36.42], [1.16, 3.99, 36.02], [1.16, 7.59, 35.03], [3.14, 8.78, 34.64], [3.07, 5.08, 33.72], [1.12, 8.17, 32.8], [3.27, 9.5, 32.47], [1.17, 6.48, 31.23], [3.1, 7.61, 30.93], [3.01, 3.99, 30.09], [1.03, 7.02, 29.01], [3.25, 8.55, 28.92]], "largest_force_eV_per_A": 0.02}, "notes_on_the_results": {"warnings": ["The comparison with measurements had no search of the whole zone, and took every spin–orbit shift from r²SCAN, so it doesn't test how the edges of SnS and Bi₂O₂Se are found here."], "why_null": "Values of valence_offset_eV, conduction_offset_eV, interface_dipole_eV and alignment that aren't known to be sound are left out."}, "run_times": ["structure search with the learned potential PET-MAD and D3 (108 atoms): 191 s on 16 vCPUs (AMD EPYC).", "r²SCAN+rVV10 potentials and edges of a bulk crystal in our DFT code, 2 runs (5 to 8 atoms): 5 to 8 s each on 16 vCPUs (AMD EPYC, Intel Xeon).", "HSE06 band edges of a bulk crystal in our DFT code, 2 runs (5 to 8 atoms): 6 to 20 s each on 16 vCPUs (AMD EPYC, Intel Xeon).", "r²SCAN+rVV10 relaxation of a slab in our DFT code, 3 runs (48 to 108 atoms): 35 to 332 s each on 16 vCPUs (AMD EPYC).", "r²SCAN+rVV10 single point of a slab in our DFT code, 3 runs (48 to 108 atoms): 68 to 182 s each on 16 vCPUs (AMD EPYC, Intel Xeon).", "HSE06 band edges of SnS, at listed points and over the zone, in our DFT code (8 atoms): 13 s on 16 vCPUs (AMD EPYC).", "HSE06 band edges of Bi₂O₂Se, at listed points and over the zone, in our DFT code (5 atoms): 14 s on 16 vCPUs (AMD EPYC).", "HSE06 band edges of Bi₂O₂Se over the zone, without and with spin–orbit coupling, each started from r²SCAN, in our DFT code (5 atoms): 34 s on 16 vCPUs (Intel Xeon)."]}